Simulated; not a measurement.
{"formula": "Hf2V2Rh", "space_group": "I4/mmm", "property": "plasma frequency and Fermi velocity", "method": {"name": "r²SCAN", "program": "The DFT code and BoltzTraP2 26.3.1", "known_error": "In our tests on 28 metals, its plasma frequencies missed the measured ones by 13% in the median and were mostly too high, most of all in the magnets Fe and FeSn, at 1.7 and 2.6 times the measured."}, "notes": ["BoltzTraP2 interpolated the bands from 5510 irreducible k-points. The sums over the Fermi surface are at 300 K, without spin–orbit coupling, averaged over magnetic domains. The plasma frequency is Drude's, unscreened. All electrons are taken to have one mean free path λ, which isn't calculated. Correlations that make electrons heavier are left out.", "These are the figures of the magnetic order that is given, and can change much with that order.", "The remaining notes are on the crystal's structure and ground state.", "r²SCAN can give a metal moments that are too large, or that the real one lacks, and can choose the wrong order."], "caution": "The crystal's structure or ground state is in some doubt; see the notes after the results.", "values": {"plasma_frequency_eV": 1.96, "rms_fermi_velocity_1e5_m_per_s": 1.74, "resistivity_times_mean_free_path_1e-16_ohm_m2": 26.2, "lowest_plasma_frequency_eV": 1.64, "highest_plasma_frequency_eV": 2.09, "resistivity_times_mean_free_path_along_best_axis_1e-16_ohm_m2": 23.7, "resistivity_times_mean_free_path_along_worst_axis_1e-16_ohm_m2": 33.2}, "structure": {"cell": {"a": 3.236, "c": 16.034}, "sites": [["Hf", "4e", 0, 0, 0.3981], ["V", "4e", 0, 0, 0.2088], ["Rh", "2a", 0, 0, 0]], "relaxed_in": "r²SCAN", "starting_structure": "a guess, made by putting other elements into a known structure and scaling its cell"}, "ground_state": {"method": "r²SCAN", "program": "dft", "energy_above_hull_meV_per_atom": 37, "magnetic_order": "antiferromagnetic"}, "notes_on_the_results": {"notes": ["The plasma frequency is 2.09 eV in the ab plane and 1.64 along c, with a root mean square of 1.96. On their own k-mesh, these sums have 0.81 states per eV and atom at the Fermi level.", "The resistivity times λ is 23.7 × 10⁻¹⁶ Ω m² in the ab plane and 33.2 along c, with a harmonic mean of 26.2.", "The remaining notes are on the crystal's structure and ground state.", "In its magnetic order, a distortion strains the crystal by up to 0.4% and shifts atoms by up to 0.01 Å, which is averaged out in the structure that is given."]}, "run_times": {"this_property": ["r²SCAN single point with band energies, 31 runs (20 atoms, 288 k-points, spin-polarised): from 91 s (bands at 56 k-points) to 4.2 min (bands at 320 k-points) on 16 vCPUs (AMD EPYC), summing to 94 min.", "BoltzTraP2, band interpolation and Boltzmann transport, 5 runs (20 atoms, 24 bands): from 5 s (56 irreducible k-points) to 28 s (1,920 irreducible k-points) on 4 vCPUs (AMD EPYC), summing to 53 s.", "BoltzTraP2, band interpolation and Boltzmann transport (20 atoms, 24 bands, 5,510 irreducible k-points): 2.0 min on 32 vCPUs (AMD EPYC).", "Together these used 26 vCPU-hours."]}}